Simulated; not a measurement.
{"property": "cleavage with guests", "host": "TaN", "host_structure": "WC-type", "plane": "(1 0 -1 0)", "guest": "H between sites", "coverage": "2.95 per nm², which is 1 in 4 of the plane's own cells", "series": ["The cleavage of WC-type TaN on (1 0 -1 0), with guests between sites, 1 in 4 cells", "The cleavage of WC-type TaN on (1 0 -1 0), with H between sites"], "definition": "The guests lie in an ordered sheet at the cut. The work of separation is the energy to part the crystal at a cut, per unit area, and so is the sum of the two new faces' energies. The rigid one moves the two sides apart with no atom relaxed, and the traction is its slope with the opening. The relaxed work's change for each guest is the guest's energy on the new face less that in the crystal, which is the segregation energy in Rice and Wang's theory of embrittlement. A negative one weakens the crystal. The number of guests is fixed, as in a fast fracture, and every cell is neutral. The relaxed work takes them from their lowest form in the crystal to their lowest on a face, and the rigid one parts the crystal as it has relaxed around them. The rigid values are those of one cut. The cut one layer further along, or one that leaves the guests on the other half, can be weaker. Other defects of the same atoms in the crystal, such as a guest on a host atom's site, with that atom pushed out, weren't searched, and may be lower. The z axis is the plane's normal, so a slab's upper face is (1 0 -1 0).", "method": "r²SCAN in VASP 6.6.1 (a patched build), on 40 sites that are 12.7 Å thick, in a cell of 5.87 × 6.47 Å at 63°, with about 12.5 Å of vacuum once they're apart. The learned potential PET-MAD ranked the plane's cuts, of which r²SCAN's lowest was taken, and searched the clean faces for a reconstruction in this cell. It then relaxed the guest from a grid over the faces and from just under them, and from the crystal's empty spheres near the cut, in 205 relaxations. r²SCAN relaxed the lowest forms, and every value and structure here is DFT's. In the crystal the plane's lattice and the cell's lean were held, and its height relaxed on the coarser mesh, so the traction at no opening isn't quite zero. The guest was given no moment of its own in its relaxations. In the guest's relaxations, the host's own atoms were given moments only on a face whose clean form has some. Proposed forms in which a layer peels off were left out, since in a metastable crystal they begin another phase. So were clean faces on which the search's heat or hard shakes had put an atom on another element's site, or sunk one metal below another, which takes diffusion. The slab's middle, with 8 of its atoms, was held as in the crystal. The rest was relaxed on 16 k-points, and the energy is on 48 k-points, with Methfessel–Paxton smearing of 0.2 eV and, where its faces differ, a dipole correction. A relaxation had that only if the slab has a gap and its two vacuum levels differ by over 1 eV. The closed cell has the same points in the plane, and its cut was opened by lengthening its third vector, with fewer points along that as it opens, which can move the curve's tail by up to 3% of the work. All values are from plane waves to 600 eV and the PAW datasets Ta_sv_GW, N_GW_new and H_GW. Stresses were corrected for the basis's Pulay stress. Moments, parallel on each face, were tried on any d elements among the atoms that lose bonds, and then also on any C or N that loses about three or more. A magnetic state is given if it's over 4 meV lower, so where moments are just setting in, a traction can be too high by a few per cent of the peak. PBEsol, RPBE and r²SCAN+rVV10 repeated the key energies, and the traction at r²SCAN's peak, as single points on its structures, strained to their own lattices, but for r²SCAN+rVV10, which is on r²SCAN's. The other functionals had the starting moments of r²SCAN's magnetic states, and tried no others. Bader's charges are from critic2. Neighbours are listed out to 2.72 Å, or to 1.22 times the nearest one's distance if that is more, and gaps are those on the k-mesh. There is no spin–orbit coupling, zero-point motion or temperature.", "known_errors": "Values of this sort haven't been checked against measurements. In a few tests, a finer k-mesh, a thicker slab or single points in a second code, our DFT code, moved a guest's change in the relaxed work by about 0.01 eV, or under 1% of its cell's work. A harder search of 9 random cases moved none by over 0.01 eV. Those forms are included, but a face, or a guest on a site, may have a lower one too. The changes in the rigid work and the traction depend far more on the guest's form, and on how it lies to the cut: with N in AlN, two equally low forms give the first as 0.0 and −1.0 eV. ", "doubts": ["Some of these results are doubtful; see the notes after them."], "change_in_the_relaxed_work_eV_per_guest": {"r2SCAN": -1.97, "PBEsol": -1.87, "RPBE": -1.89, "r2SCAN+rVV10": -1.98}, "agreement_on_that_change": "The methods agree on the sign. They span 0.11 eV, or 6% of their mean size.", "change_in_the_relaxed_work_percent": {"r2SCAN": -22.4, "PBEsol": -21.3, "RPBE": -30.1, "r2SCAN+rVV10": -19.0}, "change_in_the_rigid_work_eV_per_guest": {"r2SCAN": null, "PBEsol": -1.44, "RPBE": -1.53, "r2SCAN+rVV10": null}, "change_in_the_peak_traction_percent": {"r2SCAN": -8.9, "PBEsol": -7.6, "RPBE": -9.4, "r2SCAN+rVV10": -8.6}, "agreement_on_the_traction's_change": "The methods agree on the sign. They span 1.8 percentage points, or 21% of their mean size.", "relaxed_work_of_separation_J_per_m2": {"with_guests": {"r2SCAN": 3.24, "PBEsol": 3.3, "RPBE": 2.04, "r2SCAN+rVV10": 4.0}, "clean": {"r2SCAN": 4.17, "PBEsol": 4.2, "RPBE": 2.92, "r2SCAN+rVV10": 4.94}}, "peak_traction_GPa": {"with_guests": {"r2SCAN": 57.3, "PBEsol": 58.2, "RPBE": 50.1, "r2SCAN+rVV10": 59.4}, "clean": {"r2SCAN": 62.9, "PBEsol": 63.0, "RPBE": 55.3, "r2SCAN+rVV10": 65.0}}, "cut": {"bonds_broken_in_the_cell": "8 Ta–N of 2.23 Å", "outermost_atoms": "4 N on the upper face and 4 Ta on the lower", "gap_between_its_atomic_planes_ang": 1.7}, "perfect_crystal_r2SCAN": {"space_group": "P-6m2 (187)", "conventional_cell_to_which_the_indices_refer": {"a_ang": 2.936, "c_ang": 2.885, "gamma": 120.0}, "atoms": [{"element": "Ta", "neighbours_ang": "6 N at 2.226", "bader_charge_e": 1.64}, {"element": "N", "neighbours_ang": "6 Ta at 2.226", "bader_charge_e": -1.64}]}, "guest_in_the_crystal_r2SCAN": {"distance_from_the_cut's_middle_ang": 0.02, "neighbours_ang": "3 Ta at 1.763, 4 N at 2.247, 2 N at 2.265", "bader_charge_e": -0.47, "expansion_along_the_normal_ang": 0.05, "starts_on_the_coarser_mesh": [{"start": "one of the search's", "ended": "as the one given"}, {"start": "a shake of the best", "energy_eV": 0.0}], "structure": {"cell_ang": [[0.0, -5.872, 0.0], [5.769, -2.936, 0.0], [0.0, -1.468, 12.761]], "atoms_ang": ["Ta -0.014 -1.442 0.843", "N -1.464 0.026 1.701", "Ta -0.014 -2.910 3.406", "N -1.457 -1.444 4.253", "Ta -0.015 -4.378 5.952", "N -1.456 -2.909 6.799", "Ta -0.015 -5.846 8.495", "N -1.460 -4.378 9.343", "Ta -0.011 -7.314 11.046", "N -1.446 -5.866 11.889", "Ta 2.870 -1.489 0.881", "N 1.417 0.026 1.716", "Ta 2.870 -2.910 3.419", "N 1.428 -1.440 4.253", "Ta 2.870 -4.379 5.951", "N 1.428 -2.911 6.799", "Ta 2.870 -5.841 8.488", "N 1.428 -4.378 9.350", "Ta 2.870 -7.314 10.978", "N 1.417 -5.826 11.889", "Ta 5.755 -1.442 0.843", "N 4.324 0.026 1.716", "Ta 5.754 -2.910 3.406", "N 4.312 -1.440 4.253", "Ta 5.755 -4.378 5.952", "N 4.313 -2.911 6.799", "Ta 5.755 -5.846 8.495", "N 4.312 -4.378 9.350", "Ta 5.752 -7.314 11.046", "N 4.324 -5.826 11.889", "Ta 8.639 -1.396 0.881", "N 7.204 0.026 1.701", "Ta 8.639 -2.910 3.407", "N 7.197 -1.444 4.253", "Ta 8.639 -4.377 5.953", "N 7.196 -2.909 6.799", "Ta 8.639 -5.850 8.488", "N 7.201 -4.378 9.343", "Ta 8.639 -7.314 11.042", "N 7.186 -5.866 11.889", "H 8.639 -8.782 -0.021"]}}, "guest_on_a_face_r2SCAN": {"face": "upper", "height_over_the_host's_outermost_atom_ang": 1.02, "neighbours_ang": "1 N at 1.024", "bader_charge_e": 0.41, "work_function_eV": {"upper_face": 3.76, "lower_face": 3.84}, "starts_on_the_coarser_mesh": [{"start": "one of the search's", "ended": "as the one given"}, {"start": "one of the search's", "energy_eV": 1.23, "face": "lower", "height_over_the_host's_outermost_atom_ang": 1.03, "neighbours_ang": "1 N at 1.027"}, {"start": "one of the search's", "energy_eV": 1.37, "face": "lower", "height_over_the_host's_outermost_atom_ang": 1.5, "neighbours_ang": "1 Ta at 1.777, 4 N at 2.573"}, {"start": "a shake of the best", "energy_eV": 0.0}], "structure": {"cell_ang": [[0.0, -5.872, 0.0], [5.769, -2.936, 0.0], [0.0, 0.0, 23.5]], "atoms_ang": ["Ta 1.444 -1.469 6.429", "N 0.001 -0.001 5.945", "Ta 0.002 -2.937 8.778", "N -1.441 -1.469 9.653", "Ta 0.002 -4.405 11.335", "N -1.441 -2.937 12.183", "Ta 0.002 -5.873 13.889", "N -1.441 -4.405 14.722", "Ta -0.023 -7.372 16.446", "N -1.439 -5.873 17.073", "Ta 4.328 -1.469 6.429", "N 2.886 -0.001 5.945", "Ta 2.886 -2.937 8.778", "N 1.444 -1.469 9.653", "Ta 2.886 -4.405 11.335", "N 1.444 -2.937 12.183", "Ta 2.885 -5.873 13.889", "N 1.444 -4.413 14.746", "Ta 2.910 -7.372 16.446", "N 1.444 -5.873 17.201", "Ta 7.213 -1.469 6.429", "N 5.771 -0.001 5.945", "Ta 5.771 -2.937 8.778", "N 4.328 -1.469 9.653", "Ta 5.771 -4.405 11.335", "N 4.328 -2.937 12.183", "Ta 5.772 -5.873 13.885", "N 4.328 -4.405 14.722", "Ta 5.746 -7.310 16.446", "N 4.326 -5.873 17.073", "Ta 10.098 -1.469 6.429", "N 8.655 -0.001 5.945", "Ta 8.655 -2.937 8.778", "N 7.213 -1.469 9.653", "Ta 8.655 -4.405 11.335", "N 7.213 -2.937 12.183", "Ta 8.654 -5.873 13.885", "N 7.213 -4.397 14.746", "Ta 8.680 -7.310 16.446", "N 7.213 -5.873 17.103", "H 1.444 -0.001 18.225"]}}, "clean_slab_r2SCAN": {"work_function_eV": {"upper_face": 5.45, "lower_face": 3.86}, "largest_move_from_the_crystal's_sites_ang": 1.84}, "rigid_opening_with_guests_r2SCAN": {"columns": ["opening_ang", "energy_J_per_m2", "traction_GPa", "largest_moment_muB"], "rows": ["0 | 0.0 | 0.1 | –", "0.25 | 0.685 | 46.5 | –", "0.45 | 1.745 | 56.9 | –", "0.51 | 2.087 | 57.3 | –", "0.65 | 2.877 | 54.8 | –", "0.9 | 4.106 | 42.2 | –", "1.4 | 5.392 | 11.7 | 0.7", "2.2 | 5.921 | 3.77 | 0.82", "apart | 6.047 | – | 0.62"]}, "rigid_opening_clean_r2SCAN": {"columns": ["opening_ang", "energy_J_per_m2", "traction_GPa", "largest_moment_muB"], "rows": ["0 | 0.0 | 0.01 | –", "0.25 | 0.727 | 50.0 | –", "0.45 | 1.879 | 62.3 | –", "0.51 | 2.256 | 62.9 | –", "0.65 | 3.128 | 60.9 | –", "0.9 | 4.535 | 50.7 | –", "1.4 | 6.119 | 12.6 | 0.72", "2.2 | 6.695 | 3.99 | 0.78", "apart | 6.938 | – | 0.2"]}, "notes_on_the_results": {"doubts": ["From either of two starts, a single point for PBEsol's value kept under half the moments of the state that it repeats, so it may be another magnetic state's.", "From either of two starts, a single point for RPBE's value kept under half the moments of the state that it repeats, so it may be another magnetic state's.", "From either of two starts, a single point for r²SCAN+rVV10's value kept under half the moments of the state that it repeats, so it may be another magnetic state's.", "r²SCAN gave the host's atoms at the faces moments of up to 0.62 μB, though the crystal isn't a magnet. It tends to overstate metals' magnetism.", "Even in the plane's own cell, the clean faces are a reconstruction that the search found, and which may need heat to form. Relaxed as they were cut, their work without spin is 1.98 J/m², or 48%, higher.", "In r²SCAN, with or without rVV10, the rigid cut's Ta face has several magnetic orders, and the cuts with and without the guest needn't be in the same one, so those two changes in the rigid work aren't given."]}, "run_times": ["r²SCAN relaxation of the crystal, in VASP (2 atoms): 229 s on 16 vCPUs (AMD EPYC).", "a search of cuts and their faces on the learned potential PET-MAD (10 atoms): 109 s on 16 vCPUs (AMD EPYC).", "r²SCAN relaxation of a slab, in VASP, 2 runs (10 atoms): 263 to 290 s each on 16 vCPUs (AMD EPYC).", "r²SCAN trial of moments, in VASP (10 atoms): 219 s on 16 vCPUs (AMD EPYC).", "r²SCAN relaxation of a slab, from a shake, in VASP (10 atoms): 478 s on 16 vCPUs (AMD EPYC).", "a search of faces in a wider cell on the learned potential PET-MAD (40 atoms): 562 s on 16 vCPUs (AMD EPYC).", "r²SCAN relaxation of a slab, in VASP, 4 runs (40 to 41 atoms): 622 to 2,225 s each on 32 vCPUs (AMD EPYC).", "r²SCAN trial of moments, in VASP (40 atoms): 1,871 s on 32 vCPUs (Intel Xeon).", "r²SCAN relaxation of a slab, from a shake, in VASP, 2 runs (40 to 41 atoms): 2,639 to 3,816 s each on 32 vCPUs (AMD EPYC).", "a search of a guest's sites on the learned potential PET-MAD (40 atoms): 127 s on 16 vCPUs (AMD EPYC).", "r²SCAN single point of the closed cell, in VASP, 3 runs (40 to 41 atoms): 424 to 1,030 s each on 32 vCPUs (AMD EPYC).", "r²SCAN single point of a slab, in VASP, 4 runs (40 to 41 atoms): 1,226 to 21,024 s each on 32 vCPUs (AMD EPYC, Intel Xeon).", "r²SCAN single point of a partly opened cut, in VASP, 14 runs (40 to 41 atoms): 829 to 6,721 s each on 32 vCPUs (AMD EPYC, Intel Xeon).", "PBEsol relaxation of the crystal, in VASP (2 atoms): 56 s on 16 vCPUs (AMD EPYC).", "PBEsol single point of the closed cell, in VASP, 2 runs (40 to 41 atoms): 699 to 701 s each on 32 vCPUs (AMD EPYC).", "PBEsol single point of a slab, in VASP, 6 runs (40 to 41 atoms): 630 to 4,619 s each on 32 vCPUs (AMD EPYC, Intel Xeon).", "PBEsol single point of a partly opened cut, in VASP, 2 runs (40 to 41 atoms): 984 to 1,433 s each on 32 vCPUs (AMD EPYC).", "RPBE relaxation of the crystal, in VASP (2 atoms): 53 s on 16 vCPUs (AMD EPYC).", "RPBE single point of the closed cell, in VASP, 2 runs (40 to 41 atoms): 527 to 761 s each on 32 vCPUs (AMD EPYC).", "RPBE single point of a slab, in VASP, 6 runs (40 to 41 atoms): 971 to 4,501 s each on 32 vCPUs (AMD EPYC, Intel Xeon).", "RPBE single point of a partly opened cut, in VASP, 2 runs (40 to 41 atoms): 906 to 1,053 s each on 32 vCPUs (AMD EPYC, Intel Xeon).", "r²SCAN+rVV10 single point of the closed cell, in VASP, 2 runs (40 to 41 atoms): 746 to 1,363 s each on 32 vCPUs (AMD EPYC).", "r²SCAN+rVV10 single point of a slab, in VASP, 5 runs (40 to 41 atoms): 1,168 to 17,854 s each on 32 vCPUs (AMD EPYC, Intel Xeon).", "r²SCAN+rVV10 single point of a partly opened cut, in VASP, 2 runs (40 to 41 atoms): 547 to 1,014 s each on 32 vCPUs (AMD EPYC, Intel Xeon).", "a search of a guest's sites under the faces on the learned potential PET-MAD (40 atoms): 45 s on 16 vCPUs (AMD EPYC).", "a search of a guest's sites in the crystal on the learned potential PET-MAD (40 atoms): 97 s on 16 vCPUs (Intel Xeon).", "r²SCAN relaxation of the crystal with its guest, in VASP (41 atoms): 847 s on 32 vCPUs (AMD EPYC).", "r²SCAN relaxation of the crystal with its guest, from a shake, in VASP (41 atoms): 3,939 s on 32 vCPUs (AMD EPYC)."]}